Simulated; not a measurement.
{"formula": "Ga4GeS7", "space_group": "Pc", "property": "elastic stiffness", "method": {"name": "r²SCAN, from the stresses under strains of about 1% with the atoms relaxed, at 0 K", "program": "dft", "known_error": "In our tests of r²SCAN on semiconductors and insulators without moments, the bulk modulus was typically 6% from the measured one (167 crystals), and the shear modulus 4%, mostly too high (57)."}, "notes": ["The constants are the independent ones, in Voigt's notation, with x along a and y in the plane of a and b.", "The first three moduli are a polycrystal's, as Hill's means of Reuss's and Voigt's bounds, and they give the sound speeds and the Debye temperature. The hydrostatic bulk modulus is a single crystal's, in the limit of zero pressure. The minimum conductivity is Cahill's estimate of what vibrations alone would carry in the same solid fully disordered, at high temperature, and isn't the crystal's.", "An elastically stable crystal can still have unstable vibrations.", "The remaining notes are on the crystal's structure and ground state.", "The gap in r²SCAN is typically 20 to 30% too narrow, by our tests."], "values": {"bulk_modulus_GPa": 38.1, "shear_modulus_GPa": 22.3, "young_modulus_GPa": 56.1, "poisson_ratio": 0.26, "elastically_stable": true, "elastic_constants_GPa": {"C11": 97.1, "C12": 19.3, "C13": 13.3, "C22": 65.4, "C23": 17.8, "C33": 83.7, "C44": 21.3, "C55": 14.7, "C66": 17.2, "C15": -1.2, "C25": -0.4, "C35": -3.5, "C46": -0.5}, "density_g_per_cm3": 3.45, "hydrostatic_bulk_modulus_GPa": 37.7, "bulk_modulus_bounds_GPa": [37.7, 38.6], "shear_modulus_bounds_GPa": [21.0, 23.7], "universal_anisotropy_index": 0.67, "bulk_over_shear_modulus": 1.71, "young_moduli_along_x_y_z_GPa": [90.5, 58.7, 77.4], "linear_compressibilities_along_x_y_z_per_TPa": [6.99, 10.9, 8.64], "longitudinal_sound_speed_km_per_s": 4.44, "transverse_sound_speed_km_per_s": 2.55, "mean_sound_speed_km_per_s": 2.83, "debye_temperature_K": 295, "minimum_lattice_thermal_conductivity_W_per_m_K": 0.65}, "structure": {"cell": {"a": 7.221, "b": 6.451, "c": 12.467, "beta": 107.14}, "sites": [["Ga", "2a", 0, 0.0748, 0], ["Ga", "2a", 0.2566, 0.4228, 0.5094], ["Ga", "2a", 0.3794, 0.2497, 0.2459], ["Ga", "2a", 0.5153, 0.0823, 0.0035], ["Ge", "2a", 0.8726, 0.3213, 0.223], ["S", "2a", 0.0976, 0.0572, 0.1937], ["S", "2a", 0.2206, 0.2492, 0.9305], ["S", "2a", 0.3569, 0.4192, 0.6951], ["S", "2a", 0.4866, 0.2566, 0.4415], ["S", "2a", 0.6151, 0.0608, 0.1971], ["S", "2a", 0.7324, 0.2665, 0.95], ["S", "2a", 0.9668, 0.2579, 0.4321]], "relaxed_in": "r²SCAN", "starting_structure": "a guess, made by putting other elements into another crystal's structure, and relaxing or resizing it with learned potentials"}, "ground_state": {"method": "r²SCAN", "program": "dft", "energy_above_hull_meV_per_atom": 7, "magnetic_order": "none"}, "run_times": {"this_property": ["r²SCAN relaxation in a fixed cell for the elastic constants, 9 runs (24 atoms, 36 k-points): from 21 s (3 steps) to 62 s (6 steps) on 16 vCPUs, summing to 6.4 min."]}}